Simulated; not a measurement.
{"material": "Fm-3m Cu(111) on Imma Ca₃GeO(121)", "family": "metals on semiconductors and insulators", "design": {"substrate": "Ca3GeO", "film": "Cu", "fit": 1}, "method": "One abrupt interface between two stoichiometric slabs in vacuum, at 0 K, with the film strained to the substrate. Indices are on the axes of each space group's standard setting. Each crystal was relaxed beforehand in r²SCAN+rVV10 in VASP. The learned potential PET-MAD ranked its faces and endings, and with D3 chose the arrangement, and but for magnetic metals and some other magnets set the film's thinning and inner displacements and each slab's far face, which DFT holds as they are. r²SCAN+rVV10 in our DFT code (PAW, 480 eV, dipole correction) relaxed up to 6 Å on each side of the interface, and the same atoms of each slab alone, for up to three pairs of endings. The values are those of the pair with the highest work of separation less the cost of its two cuts, which is the potential's less what the bare slabs gain in DFT. Band edges are those of the unstrained bulk crystals in HSE06, plus any spin–orbit shift from r²SCAN in VASP, lined up by the atoms' potentials in each slab's middle, and followed to the interface along any field there.", "check_against_measurements": {"summary": "The barriers were compared with published measurements on 249 pairs, whatever face was measured and with a pair's two barriers related by its measured gap, and were 0.45 eV off for electrons and 0.53 for holes (root mean square), with the largest misses on wide gaps. Their differences between two substrates under one metal beat predicting none, though for electrons only narrowly without the gaps of over 5 eV, but those between two metals on one substrate didn't: they were 0.44 eV off against 0.38, though 70% of those measured at 0.2 eV or more had the right sign. The works were compared with those of 62 pairs, mostly from liquid drops on ceramics or glass and then raised by 28% (the median by which the solid metals' calculated surface energies exceed their liquids' measured surface tensions), and were 0.76 J/m² too high on average, most of all on nitrides, SiC and diamond, and their differences were worse than predicting none (1.04 against 0.54 J/m²). The dipole is unchecked. Where two metals' barriers were calculated to differ by 0.65 eV or more, the measured difference was typically a third of that, so a ranking of metals is the calculation's, and may not hold in real contacts. The 25 electron barriers that were calculated at 0.6 eV or less, with 1.5 eV or more for holes, were 0.5 eV too low on average. About a fifth of the library was added after this comparison: most of its magnets, ordered alloys and semimetals, every crystal of over 24 atoms, and those with Pr, Nd or a noble gas. Eleven electron barriers with those metals, seven of them Cr's, were then 0.77 eV off, or 0.43 without Cr on BN, which was 2.2 eV too low. Three more were stopped unfinished.", "properties": {"electron barrier": {"bar": "missed, with an error in a change of substrate of 0.63 eV, against a bar of 0.40 and 1.31 for predicting no change", "least_change_taken_as_resolved": "0.65 eV"}, "hole barrier": {"bar": "missed, with an error in a change of substrate of 0.80 eV, against a bar of 0.40 and 1.71 for predicting no change", "least_change_taken_as_resolved": "0.8 eV"}}, "failed": {"a barrier's change between two metals on one substrate": "an error of 0.44 eV, against a bar of 0.40 and 0.38 for predicting no change", "work of separation": "an error in a change of 1.04 J/m², against a bar of 0.45 and 0.54 for predicting no change"}}, "warnings": ["Nothing tests how far the two crystals would react in time, or whether this interface could be grown. Other faces, endings or oxygen contents can give very different values."], "caution": "Some of these results are doubtful; see the notes after them.", "substrate": {"formula": "Ca3GeO", "space_group": "Imma", "lattice_lengths_A": [6.639, 9.387, 6.67], "face": "(121)", "cells_in_the_ending": 1, "outer_planes_before_relaxing": "Ca₂, Ca₂Ge₂O₂ at 1.5 Å (the cut goes through a plane of Ca₄, and leaves it partly filled, with Ca₂)", "on_the_relaxed_bare_face": "each element's outermost atom lies at a depth of 0.0 Å for Ca, 1.2 Å for O and 1.4 Å for Ge", "hse06_gap_eV": 0.61, "r2scan_rvv10_gap_without_spin_orbit_coupling_eV": 0.4, "spin_orbit_coupling_included": true, "bare_ionisation_energy_eV": 1.89, "bare_electron_affinity_eV": 1.28}, "film": {"formula": "Cu", "space_group": "Fm-3m", "lattice_lengths_A": [3.569, 3.569, 3.569], "face": "(111)", "cells_in_the_ending": 1, "outer_planes_before_relaxing": "Cu, Cu at 2.1 Å", "note": "The lattice lengths are the unstrained crystal's, and the bare levels the strained film's.", "bare_work_function_eV": 4.87}, "fit": "11 cells of Cu(111) on 1 of Ca₃GeO(121), with [21-3] along [1-11], in 62.5 Å² and 136 atoms; the film is strained by +4.7% and −1.6% in the plane and −0.8% along its normal", "values": {"electron_barrier_eV": 0.98, "hole_barrier_eV": -0.37, "work_of_separation_J_per_m2": 1.3, "shortest_distance_across_A": 2.58, "interface_dipole_eV": 2.6}, "standard_errors": {"electron_barrier_eV": 0.37, "hole_barrier_eV": 0.37, "interface_dipole_eV": 0.37}, "definitions": {"electron_barrier_eV": "The substrate's conduction edge less the Fermi level.", "hole_barrier_eV": "The Fermi level less the substrate's valence edge.", "work_of_separation_J_per_m2": "The energy to part the interface into two relaxed slabs, with the film still strained.", "shortest_distance_across_A": "The shortest distance between an atom of the substrate and one of the film.", "interface_dipole_eV": "How far joining raises the film's levels against the substrate's, from where a common vacuum level puts them.", "standard_errors": "Rough allowances for tied endings, a field in a slab, charge in r²SCAN's bands or a semimetal's gap on the k-mesh. They aren't statistical, and leave out the method's own error."}, "search": ["the learned potential PET-MAD, with D3's dispersion, relaxed 32 placings of 2 pairs of endings, and has a work of separation of 1.48 J/m² for this one", "Ca₃GeO ends, before relaxing and in one cell of its face, in Ca₂, Ca₂Ge₂O₂ at 1.5 Å (the cut goes through a plane of Ca₄, and leaves it partly filled, with Ca₂)"], "other_endings": ["in the same DFT with Ca₃GeO ending in Ca₂, Ca₂Ge₂O₂ at 1.8 Å (the cut goes through a plane of Ca₄, and leaves it partly filled, with Ca₂), which ranks 0.08 J/m² behind: electron barrier 0.96 eV, hole barrier −0.35 eV, dipole +2.61 eV and work of separation 1.30 J/m², with a bare ionisation energy of 1.90 eV for Ca₃GeO and Cu–Ca nearest across (its joined cell's furthest atom, of Ca, moved 1.05 Å; less sure, for charge in r²SCAN's own bands and a negative barrier)"], "bonding": "shortest distance across 2.58 Å (Cu–Ca, the film's atom first); contacts within 1.17 times their covalent radii and 0.7 Å of both atoms' shortest: Cu–Ca 19.2 per nm² at 2.58–3.59 Å", "structure": {"cell_A": [[6.646, 0.0, 0.0], [-0.031, 9.411, 0.0], [0.0, 0.0, 48.0]], "symbols": "Ca Ca Ca Ge O O Ge Ca Ca Ca Ca Ca Ca Ge O O Ge Ca Ca Ca Ca Ca Ca Ge O O Ge Ca Ca Ca Ca Ca Ca Ge O O Ge Ca Ca Ca Ca Ca Ca Ge O O Ge Ca Ca Ca Ca Ca Ca Ge O O Ge Ca Ca Ca Ca Ca Ca Ge O O Ge Ca Ca Ca Cu Cu Cu Cu Cu Cu Cu Cu Cu Cu Cu Cu Cu Cu Cu Cu Cu Cu Cu Cu Cu Cu Cu Cu Cu Cu Cu Cu Cu Cu Cu Cu Cu Cu Cu Cu Cu Cu Cu Cu Cu Cu Cu Cu Cu Cu Cu Cu Cu Cu Cu Cu Cu Cu Cu Cu Cu Cu Cu Cu Cu Cu Cu Cu Cu Cu", "substrate_atoms": 70, "positions_from_the_learned_potential_A": [[4.38, 9.37, 6.72], [2.3, 4.64, 6.73], [6.58, 6.98, 7.87], [3.36, 6.98, 8.1], [0.32, 4.64, 7.92], [6.35, 9.33, 7.91], [3.34, 2.27, 8.08], [0.11, 2.27, 7.95], [4.92, 4.6, 9.35], [1.77, 9.24, 9.35], [1.56, 4.78, 9.83], [5.13, 9.37, 9.84], [3.22, 2.29, 11.16], [0.04, 2.29, 11.26], [3.3, 9.36, 11.28], [3.38, 4.64, 11.28], [0.02, 7.01, 11.26], [3.47, 7.0, 11.35], [1.52, 9.36, 12.76], [5.15, 4.45, 12.77], [4.88, 0.15, 13.05], [1.83, 4.66, 13.06], [6.51, 7.01, 14.43], [3.34, 7.01, 14.57], [0.02, 4.66, 14.57], [0.0, 9.37, 14.57], [3.35, 2.32, 14.58], [0.17, 2.31, 14.72], [4.85, 4.67, 16.09], [1.8, 9.17, 16.09], [1.53, 4.87, 16.38], [5.13, 9.37, 16.38], [3.2, 2.32, 17.75], [0.02, 2.31, 17.89], [3.32, 9.38, 17.89], [3.33, 4.67, 17.89], [-0.0, 7.03, 17.9], [3.47, 7.03, 18.04], [1.51, 9.38, 19.41], [5.13, 4.48, 19.41], [4.86, 0.17, 19.7], [1.81, 4.68, 19.7], [6.5, 7.04, 21.07], [3.32, 7.03, 21.21], [0.0, 4.68, 21.22], [-0.01, 9.39, 21.22], [3.33, 2.34, 21.22], [0.15, 2.33, 21.36], [4.84, 4.69, 22.73], [1.79, 9.19, 22.74], [1.52, 4.89, 23.02], [5.11, 9.4, 23.02], [3.21, 2.34, 24.48], [0.01, 2.35, 24.45], [3.32, 9.39, 24.49], [3.3, 4.71, 24.49], [-0.02, 7.06, 24.47], [3.44, 7.05, 24.7], [1.46, 9.41, 25.97], [5.15, 4.56, 25.97], [4.95, 0.1, 26.52], [1.68, 4.72, 26.51], [6.58, 7.07, 28.28], [3.3, 7.08, 27.77], [6.41, 4.7, 27.8], [0.21, 0.02, 27.8], [3.29, 2.37, 27.65], [0.04, 2.38, 28.36], [4.4, 4.69, 28.97], [2.22, 0.03, 28.98], [2.46, 3.78, 41.28], [1.53, 2.65, 39.27], [1.2, 4.09, 37.26], [2.68, 3.81, 35.24], [1.78, 2.7, 33.18], [1.42, 4.11, 31.14], [1.86, 1.21, 41.28], [0.93, 0.08, 39.27], [0.6, 1.52, 37.26], [2.09, 1.26, 35.24], [1.15, 0.1, 33.29], [0.84, 1.54, 31.25], [1.24, 8.06, 41.28], [0.31, 6.93, 39.27], [-0.03, 8.37, 37.26], [1.47, 8.08, 35.26], [0.56, 6.99, 33.21], [0.22, 8.4, 31.21], [4.87, 4.63, 41.28], [3.94, 3.51, 39.27], [3.61, 4.94, 37.26], [5.1, 4.67, 35.24], [4.17, 3.5, 33.26], [3.82, 5.01, 31.47], [4.28, 2.07, 41.28], [3.35, 0.94, 39.27], [3.02, 2.38, 37.26], [4.52, 2.11, 35.28], [3.62, 1.07, 33.26], [3.24, 2.41, 30.96], [3.65, 8.91, 41.28], [2.72, 7.78, 39.27], [2.39, 9.22, 37.26], [3.86, 8.94, 35.21], [2.95, 7.69, 33.22], [2.7, 9.25, 31.5], [3.06, 6.34, 41.28], [2.12, 5.22, 39.27], [1.79, 6.66, 37.26], [3.29, 6.35, 35.26], [2.28, 5.24, 33.24], [2.03, 6.69, 30.99], [0.64, 5.49, 41.28], [6.36, 4.36, 39.27], [6.03, 5.8, 37.26], [0.85, 5.53, 35.25], [6.58, 4.38, 33.22], [6.27, 5.84, 31.22], [0.05, 2.92, 41.28], [5.76, 1.79, 39.27], [5.43, 3.23, 37.26], [0.28, 2.95, 35.23], [6.0, 1.8, 33.24], [5.67, 3.24, 31.25], [6.1, 0.36, 41.28], [5.13, 8.64, 39.27], [4.83, 0.67, 37.26], [6.3, 0.37, 35.24], [5.3, 8.66, 33.14], [5.08, 0.72, 31.12], [5.47, 7.2, 41.28], [4.54, 6.07, 39.27], [4.21, 7.51, 37.26], [5.7, 7.27, 35.24], [4.83, 6.15, 33.27], [4.44, 7.52, 30.96]], "relaxed_positions_A": [[4.38, 9.37, 6.72], [2.3, 4.64, 6.73], [6.58, 6.98, 7.87], [3.36, 6.98, 8.1], [0.32, 4.64, 7.92], [6.35, 9.33, 7.91], [3.34, 2.27, 8.08], [0.11, 2.27, 7.95], [4.92, 4.6, 9.35], [1.77, 9.24, 9.35], [1.56, 4.78, 9.83], [5.13, 9.37, 9.84], [3.22, 2.29, 11.16], [0.04, 2.29, 11.26], [3.3, 9.36, 11.28], [3.38, 4.64, 11.28], [0.02, 7.01, 11.26], [3.47, 7.0, 11.35], [1.52, 9.36, 12.76], [5.15, 4.45, 12.77], [4.88, 0.15, 13.05], [1.83, 4.66, 13.06], [6.51, 7.01, 14.43], [3.34, 7.01, 14.57], [0.02, 4.66, 14.57], [0.0, 9.37, 14.57], [3.35, 2.32, 14.58], [0.17, 2.31, 14.72], [4.85, 4.67, 16.09], [1.8, 9.17, 16.09], [1.53, 4.87, 16.38], [5.13, 9.37, 16.38], [3.2, 2.32, 17.75], [0.02, 2.31, 17.89], [3.32, 9.38, 17.89], [3.33, 4.67, 17.89], [-0.0, 7.03, 17.9], [3.47, 7.03, 18.04], [1.51, 9.38, 19.41], [5.13, 4.48, 19.41], [4.86, 0.17, 19.7], [1.81, 4.68, 19.7], [6.5, 7.04, 21.07], [3.32, 7.03, 21.21], [0.0, 4.68, 21.22], [-0.01, 9.39, 21.22], [3.33, 2.34, 21.22], [0.15, 2.33, 21.36], [4.84, 4.69, 22.73], [1.79, 9.19, 22.74], [1.52, 4.89, 23.02], [5.11, 9.4, 23.02], [3.23, 2.34, 24.45], [0.0, 2.35, 24.47], [3.32, 9.39, 24.49], [3.29, 4.71, 24.49], [-0.02, 7.06, 24.48], [3.41, 7.05, 24.63], [1.48, 9.41, 25.97], [5.13, 4.61, 25.97], [4.98, 0.07, 26.47], [1.66, 4.72, 26.46], [6.6, 7.07, 28.25], [3.32, 7.07, 27.65], [6.4, 4.7, 27.79], [0.24, 0.01, 27.79], [3.3, 2.36, 27.61], [0.03, 2.37, 28.31], [4.37, 4.71, 28.98], [2.27, -0.0, 28.99], [2.46, 3.78, 41.35], [1.53, 2.66, 39.34], [1.19, 4.1, 37.33], [2.68, 3.81, 35.3], [1.78, 2.68, 33.24], [1.43, 4.11, 31.21], [1.86, 1.22, 41.35], [0.93, 0.09, 39.34], [0.6, 1.53, 37.33], [2.09, 1.25, 35.3], [1.15, 0.09, 33.33], [0.84, 1.53, 31.29], [1.23, 8.06, 41.35], [0.3, 6.93, 39.34], [-0.03, 8.37, 37.33], [1.47, 8.08, 35.31], [0.55, 6.97, 33.27], [0.22, 8.4, 31.26], [4.87, 4.64, 41.35], [3.94, 3.51, 39.34], [3.61, 4.95, 37.33], [5.1, 4.66, 35.3], [4.17, 3.49, 33.31], [3.83, 5.0, 31.5], [4.28, 2.07, 41.35], [3.34, 0.95, 39.34], [3.01, 2.38, 37.33], [4.51, 2.11, 35.33], [3.62, 1.04, 33.31], [3.25, 2.41, 31.06], [3.65, 8.92, 41.35], [2.72, 7.79, 39.34], [2.39, 9.23, 37.33], [3.86, 8.94, 35.28], [2.95, 7.71, 33.29], [2.68, 9.24, 31.52], [3.05, 6.35, 41.35], [2.12, 5.22, 39.34], [1.79, 6.66, 37.33], [3.28, 6.36, 35.32], [2.3, 5.24, 33.3], [2.03, 6.69, 31.12], [0.64, 5.5, 41.35], [6.35, 4.37, 39.34], [6.02, 5.81, 37.33], [0.85, 5.53, 35.3], [6.58, 4.38, 33.27], [6.26, 5.84, 31.27], [0.04, 2.93, 41.35], [5.76, 1.8, 39.34], [5.43, 3.24, 37.33], [0.28, 2.96, 35.29], [6.01, 1.8, 33.29], [5.67, 3.24, 31.29], [6.09, 0.36, 41.35], [5.13, 8.65, 39.34], [4.83, 0.67, 37.33], [6.3, 0.37, 35.3], [5.31, 8.66, 33.21], [5.08, 0.72, 31.2], [5.47, 7.21, 41.35], [4.53, 6.08, 39.34], [4.2, 7.52, 37.33], [5.7, 7.26, 35.3], [4.82, 6.14, 33.33], [4.43, 7.51, 31.08]], "largest_force_eV_per_A": 0.025}, "notes_on_the_results": {"known_limit": "Against measurements of liquid metals on crystals with a gap, this method's works of separation did worse than predicting no change. They are those of ideal, clean faces, and can be many times the measured ones, above all on diamond, SiC and nitrides. Our DFT code often warns that a k-mesh, which is shifted off Γ, lacks the crystal's symmetry. For 107 bulk crystals with that warning, the HSE06 gaps were within 0.1 eV of VASP's. Its effect on the slabs is untested. ", "warnings": ["Ca₃GeO's bare levels, and so the dipole, are those of its partly filled plane, and may be far from a real surface's. So may the line-up, where the crystals hardly bond.", "The Fermi level has reached r²SCAN's own valence band, whose carriers hold it back, so the barriers are less sure. The edges are read just behind the relaxed atoms.", "A negative barrier's size isn't reliable, since the edges were corrected after the charge had settled, and the k-mesh misses the band's extremum. It means that there is little or no barrier, and that the other is about the gap."]}, "run_times": ["structure search with the learned potential PET-MAD and D3 (136 atoms): 227 s on 16 vCPUs (AMD EPYC).", "r²SCAN+rVV10 potentials and edges of a bulk crystal in our DFT code (10 atoms): 11 s on 16 vCPUs (AMD EPYC).", "HSE06 band edges of a bulk crystal in our DFT code (10 atoms): 8 s on 16 vCPUs (AMD EPYC).", "r²SCAN+rVV10 relaxation of a slab in our DFT code, 3 runs (66 to 136 atoms): 54 to 1,201 s each on 16 vCPUs (AMD EPYC).", "r²SCAN+rVV10 single point of a slab in our DFT code, 2 runs (136 atoms): 371 to 615 s each on 60 vCPUs (Intel Xeon).", "r²SCAN+rVV10 relaxation of a slab in our DFT code, 2 runs (70 atoms): 344 to 457 s each on 16 vCPUs (AMD EPYC).", "r²SCAN+rVV10 single point of a slab in our DFT code, 2 runs (70 atoms): 378 to 606 s each on 16 vCPUs (AMD EPYC, Intel Xeon).", "r²SCAN+rVV10 single point of a slab in our DFT code (66 atoms): 257 s on 16 vCPUs (Intel Xeon)."]}